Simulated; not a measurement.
{"reaction": "Al(CH3CH(CH3)O)(CH3)2 + SiH2Cl2 → Al(CH3CH(CH3)O)(CH3)Cl + SiH2ClCH3", "what": "Exchange of ligands in the gas: CH3 on Al changes places with Cl on the Si of SiH2Cl2.", "abbreviations": {"CH3CH(CH3)O": "isopropoxide"}, "about": "One reaction of two uncharged molecules in the gas. The first is a precursor for atomic layer or chemical vapour deposition, a fragment of one or the product of its earlier exchanges, and the other a co-reactant, etchant, by-product or radical that it may meet. Such reactions run where doses overlap, and are only analogues of those on a surface. The reaction was listed by rule, so the same pair may react faster in another way, and its molecules may never have been made. Each is taken as a monomer, though some, such as BH3 and many of Al's, dimerise. Formulas show which atoms are joined, and no multiple bonds.", "method": {"program": "PySCF 2.15.1, in Gaussian basis sets with density fitting. Elements beyond Kr have scalar-relativistic core potentials, and lighter ones no relativity.", "search": "The learned potential OrbMol-v2 searched each molecule's shapes, conformers and spins. It sought the path from random guesses with the bonds half made, and by drawing the free molecules together, and followed each saddle down on both sides. Isomers of one complex are taken to interconvert freely.", "structures": "The lowest few forms of each molecule and the lowest path's saddles were relaxed in ωB97X-D3(BJ), in def2-TZVP with def2-SVP on C and H. So were that path's intermediates, and the reactants' complex and the deepest one where the potential binds them by over 34 kJ/mol, in one whole spin. That functional also gave the harmonic vibrations (by finite differences), the dipoles, the Mayer bond orders and the Hirshfeld charges, whose free atoms are spherical, spin-restricted Hartree–Fock ones.", "energies": "Single points on those structures in def2-TZVPD, with no counterpoise correction. ωB97M-V is the main method, and each molecule has the spin that is lowest in it. Open shells are unrestricted, and so is a singlet saddle, pair's complex or molecule with a partly filled d shell, where ωB97X-D3(BJ) finds that lower. Those states were tested for stability only in that functional, from which the others start. The d⁰ molecules of Cr, Ru and Os were tested too, unless a doubt says otherwise, but are taken as open shells only where all four functionals prefer that by 8 kJ/mol or more, since exact exchange favours it. Other singlet molecules are restricted and untested. r²SCAN has no exact exchange, and usually puts barriers too low. Spin–orbit coupling is left out, but for the levels of free O, OH and halogen atoms, which are from separate first-order PBE0 runs in our DFT code.", "CCSD(T)": "On restricted Hartree–Fock orbitals with a frozen core, in def2-TZVPP, plus MP2's change on going to def2-QZVPP. It isn't extrapolated to a complete basis. Transition metals' outer s and p shells, and the d shells of Ga to Br and In to I, are correlated in these valence bases with no counterpoise correction, which overbinds their saddles and complexes (by up to 26 kJ/mol, or 39%, in a few tests in MP2).", "thermal_terms": "Ideal gases at 1 bar, of rigid rotors with unscaled harmonic vibrations, each in one conformer. The entropy of modes under about 100 cm⁻¹ is damped by Grimme's formula. All the methods share these terms.", "rates": "Transition-state theory from the free reactants over each saddle, with Eckart's tunnelling. That is in series with their meeting, as hard spheres 5 Å across, and with the products' parting, by detailed balance with such a meeting (or for a single product, with its falling apart at kT/h). They're forward rates, in the limit of high pressure, with any complex in a steady state. An error of 10 kJ/mol changes one eightfold at 300 °C. The shared entropies' error can be tenfold too, and isn't in the spread."}, "known_errors": ["Against measurements on small molecules, ωB97M-V missed three of our five marks. Its reaction enthalpies are off by 7 kJ/mol on average (8%) in 27 cases with no transition metal, which passed, and by 20 (24%) in 14 with one, which missed. Its 16 rates of abstraction are off threefold on average, which passed. Its 12 other rates are off twentyfold, and their changes between like cases by 106%, which missed. The worst are its only two of transition metals: Ti(NMe2)4 with NH3 is ten million times too slow, for no known reason, and Fe(CO)4 with H2, which changes spin, 20,000 times too fast. Its 20 activation energies are off by 7 kJ/mol (42%), which missed. In that order CCSD(T), which lacks that Ti case, is off by 6%, 16%, elevenfold, eightfold and 21%. Four more cases have no calculated rate. Nearly all the rates are of silanes and germanes, and none is of Mo, W, Ru, Rh or Ir, nor of an exchange between centres, a silylation, an addition to an oxo or a transfer of O.", "In 47 random cases with a rate, most of them small, a separate search from other random starts gave one over ten times higher in 1 (2%), by 300,000 times, and over ten times lower in 2.", "DFT refines only the potential's lowest saddle for a stage, unless that fails. "], "molecules": {"Al(CH3CH(CH3)O)(CH3)2": {"spin": "singlet", "reacting_bonds": ["Al–C 1.95 Å, order 1.08"], "charges_e": ["Al +0.61"], "dipole_D": 0.99, "symmetry_number": 1}, "SiH2Cl2": {"spin": "singlet", "reacting_bonds": ["Si–Cl 2.04 Å, order 1.18"], "charges_e": ["Si +0.35"], "dipole_D": 1.23, "symmetry_number": 2}, "Al(CH3CH(CH3)O)(CH3)Cl": {"spin": "singlet", "reacting_bonds": ["Al–Cl 2.11 Å, order 1.14"], "charges_e": ["Al +0.60"], "dipole_D": 1.15, "symmetry_number": 1}, "SiH2ClCH3": {"spin": "singlet", "reacting_bonds": ["Si–C 1.86 Å, order 1.13"], "charges_e": ["Si +0.35"], "dipole_D": 1.95, "symmetry_number": 1}}, "reaction_enthalpy_at_298_K_kJ_mol": {"ωB97M-V": -79.9, "PW6B95-D3(BJ)": -81.1, "PBE0-D3(BJ)": -80.7, "r²SCAN-D4": -81.2, "CCSD(T)": -80.9, "range": "1.3 kJ/mol, 2% of their mean size", "signs": "agree"}, "of_which_zero_point_kJ_mol": 4.4, "reaction_entropy_at_298_K_J_mol_K": -18.2, "ωB97M-V_reaction_free_energy_at_1_bar_kJ_mol": {"100 °C": -73.4, "200 °C": -72.0, "300 °C": -70.7, "400 °C": -69.3}, "paths": [{"whole_spin": "singlet", "tries": 208, "path": "The lowest found. A lower one may exist.", "stages": [{"saddle_between": "the reactants' complex and the products' complex, by descents on the potential, whose saddle is like this one", "imaginary_mode_cm-1": "162i", "enthalpy_over_the_free_reactants_at_298_K_kJ_mol": {"ωB97M-V": 64.8, "PW6B95-D3(BJ)": 55.5, "PBE0-D3(BJ)": 55.4, "r²SCAN-D4": 58.4, "range": "9.4 kJ/mol, 16% of their mean size", "signs": "agree"}, "of_which_zero_point_kJ_mol": 7.2, "entropy_at_298_K_J_mol_K": -205.7, "parting": ["Al–C 2.14 Å, order 0.49", "Si–Cl 2.35 Å, order 0.61"], "forming": ["Al–Cl 2.23 Å, order 0.71", "Si–C 2.10 Å, order 0.73"], "other_bonds_between_the_two": ["Al–Si 2.83 Å, order 0.15"], "charge_on_the_first_reactants_atoms_e": 0.09, "structure_Å": "Al 0.00 0.00 0.00; C -0.44 -0.90 1.88; H -1.40 -0.83 1.33; H -0.29 0.02 2.47; H -0.70 -1.69 2.61; C -0.69 1.80 0.10; H -1.79 1.81 0.08; H -0.36 2.33 1.00; H -0.35 2.39 -0.77; C -0.56 -3.18 -2.39; H -0.81 -3.71 -1.45; H -1.50 -2.87 -2.87; H -0.05 -3.89 -3.05; C 0.31 -1.97 -2.10; H 1.25 -2.32 -1.62; C 0.68 -1.21 -3.37; H 1.23 -1.86 -4.08; H 1.33 -0.35 -3.13; H -0.23 -0.83 -3.87; O -0.38 -1.11 -1.21; Cl 2.18 -0.19 0.45; Si 1.23 -2.09 1.45; H 0.29 -3.14 0.99; H 1.65 -2.00 2.86; Cl 2.93 -3.14 0.68"}], "lowest_complexes_found": [{"what": "the products' complex", "enthalpy_over_the_free_reactants_at_298_K_kJ_mol": {"ωB97M-V": -122.6, "PW6B95-D3(BJ)": -124.0, "PBE0-D3(BJ)": -122.6, "r²SCAN-D4": -122.3, "range": "1.7 kJ/mol, 1% of their mean size", "signs": "agree"}, "entropy_at_298_K_J_mol_K": -187.5, "parting": ["Al–C 3.81 Å, order 0.00", "Si–Cl 4.39 Å, order 0.00"], "forming": ["Al–Cl 2.13 Å, order 1.10", "Si–C 1.85 Å, order 1.16"], "other_bonds_between_the_two": ["Al–Cl 2.43 Å, order 0.42"], "charge_on_the_first_reactants_atoms_e": 0.01}]}], "rates": {"°C": [100, 200, 300, 400], "log10_rate_constant_cm3_per_molecule_and_s": {"ωB97M-V": [-26.2, -24.1, -22.7, -21.7], "PW6B95-D3(BJ)": [-24.9, -23.1, -21.8, -20.9], "PBE0-D3(BJ)": [-24.9, -23.1, -21.8, -20.9], "r²SCAN-D4": [-25.3, -23.4, -22.1, -21.2], "range": [1.3, 1.0, 0.9, 0.8]}, "ωB97M-V_log10_chance_per_collision": [-16.7, -14.6, -13.3, -12.3], "ωB97M-V_limited_at_300_°C_by": "a saddle", "ωB97M-V_tunnelling_factor_at_the_highest_saddle": [1.0, 1.0, 1.0, 1.0]}, "run_times": ["search over shapes, conformers and spins, with the learned potential OrbMol-v2, 4 runs (5 to 20 atoms): 13 to 94 s each on 4 vCPUs (AMD EPYC, Intel Xeon).", "ωB97X-D3(BJ) relaxations and vibrations, and single points in four functionals, in PySCF, 2 runs (17 to 20 atoms): 726 to 980 s each on 8 vCPUs (AMD EPYC, Intel Xeon).", "ωB97X-D3(BJ) relaxations and vibrations, and single points in four functionals, in PySCF, 2 runs (5 to 8 atoms): 65 to 66 s each on 4 vCPUs (AMD EPYC).", "search for a reaction's path, with the learned potential OrbMol-v2, 2 runs (25 atoms): 766 to 1,153 s each on 16 vCPUs (AMD EPYC, Intel Xeon).", "ωB97X-D3(BJ) saddle search and vibrations, and single points in four functionals, in PySCF (25 atoms): 4,616 s on 16 vCPUs (Intel Xeon).", "ωB97X-D3(BJ) relaxation of a complex, its vibrations, and single points in four functionals, in PySCF (25 atoms): 3,274 s on 16 vCPUs (AMD EPYC).", "ωB97X-D3(BJ) relaxation of a complex, in PySCF (25 atoms): 300 s on 16 vCPUs (AMD EPYC).", "CCSD(T) in a triple-zeta basis, and MP2 in that and a quadruple-zeta one, in PySCF, 2 runs (17 to 20 atoms): 1,510 to 2,099 s each on 16 vCPUs (AMD EPYC, Intel Xeon).", "CCSD(T) in a triple-zeta basis, and MP2 in that and a quadruple-zeta one, in PySCF, 2 runs (5 to 8 atoms): 63 to 145 s each on 4 vCPUs (AMD EPYC)."]}